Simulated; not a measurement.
{"series": "Diffusion of Pb along the Σ11 (113)[1-10] symmetric tilt boundary of metals", "what_changes": "the host", "about": "These values are gathered from the members' own records, and the series may have further members that aren't given here. A pair of members is compared in the methods that have both. The methods disagree on it if two put it in opposite orders, each by more than any stated margin, and it's otherwise too close to tell if one is within that margin. Signs are counted likewise. A percentage is null where the mean size is within the margin. Agreement between methods doesn't show that they're right.", "quantities": [{"quantity": "activation energy in the easiest direction, in eV", "methods_and_checks": ["r²SCAN forms and saddles in the DFT code, from a learned potential's search, with the other methods as single points on those structures, scaled to their own lattices. They're at 0 K, with one defect in a small periodic cell. Each activation energy counts from the lowest state in its own cell, so a boundary that binds the mover can have a higher one than the crystal and still carry more. H, B, C, N and O were made to travel only as interstitials. This sort missed its lab check, of activation energies in metals. Differences between guests in one metal were off by 0.41 eV, or 148% of their measured size. Differences between metals' self-diffusion were off by 0.50 eV, or 54% of their measured size. Most guests' measurements are of the triple product, which includes segregation, and were compared with the route's top over the guest in the perfect crystal. The median of three of our higher-energy boundaries stood for a polycrystal. Each was taken in its easiest direction, though a real polycrystal needs the harder ones too."], "members": [{"member": "Cu (fcc)", "r²SCAN": 1.29, "PBEsol": 1.38, "RPBE": 1.09}, {"member": "Rh (fcc)", "r²SCAN": 2.39, "PBEsol": 2.63, "RPBE": 2.21}, {"member": "Ir (fcc)", "r²SCAN": 2.67, "PBEsol": 2.85, "RPBE": 2.56}], "agreement": {"margin": 0.05, "all methods": {"on_each_member's_sign": {"agree": 3, "disagree": 0}, "on_each_pair's_order": {"agree": 3, "disagree": 0}}, "PBEsol against r²SCAN": {"on_each_member's_sign": {"agree": 3, "disagree": 0}, "on_each_pair's_order": {"agree": 3, "disagree": 0}, "mean_difference": 0.17, "mean_absolute_difference_as_percent_of_the_mean_size": 8.0, "mean_absolute_difference_in_changes_between_members_as_percent_of_their_mean_size": 10.9}, "RPBE against r²SCAN": {"on_each_member's_sign": {"agree": 3, "disagree": 0}, "on_each_pair's_order": {"agree": 3, "disagree": 0}, "mean_difference": -0.163, "mean_absolute_difference_as_percent_of_the_mean_size": 7.7, "mean_absolute_difference_in_changes_between_members_as_percent_of_their_mean_size": 6.5}}}, {"quantity": "segregation energy of the lowest state, in eV (negative where it's bound)", "methods_and_checks": ["r²SCAN forms and saddles in the DFT code, from a learned potential's search, with the other methods as single points on those structures, scaled to their own lattices. They're at 0 K, with one defect in a small periodic cell. Each activation energy counts from the lowest state in its own cell, so a boundary that binds the mover can have a higher one than the crystal and still carry more. H, B, C, N and O were made to travel only as interstitials. This sort missed its lab check, of activation energies in metals. Differences between guests in one metal were off by 0.41 eV, or 148% of their measured size. Differences between metals' self-diffusion were off by 0.50 eV, or 54% of their measured size. Most guests' measurements are of the triple product, which includes segregation, and were compared with the route's top over the guest in the perfect crystal. The median of three of our higher-energy boundaries stood for a polycrystal. Each was taken in its easiest direction, though a real polycrystal needs the harder ones too."], "members": [{"member": "Cu (fcc)", "r²SCAN": -0.52, "PBEsol": -0.53, "RPBE": -0.43}, {"member": "Rh (fcc)", "r²SCAN": -0.49, "PBEsol": -0.51, "RPBE": -0.46}, {"member": "Ir (fcc)", "r²SCAN": -0.75, "PBEsol": -0.71, "RPBE": -0.78}], "agreement": {"margin": 0.05, "all methods": {"on_each_member's_sign": {"agree": 3, "disagree": 0}, "on_each_pair's_order": {"agree": 2, "disagree": 0, "too_close_to_tell": 1}}, "PBEsol against r²SCAN": {"on_each_member's_sign": {"agree": 3, "disagree": 0}, "on_each_pair's_order": {"agree": 2, "disagree": 0, "too_close_to_tell": 1}, "mean_difference": 0.00333, "mean_absolute_difference_as_percent_of_the_mean_size": 4.0, "mean_absolute_difference_in_changes_between_members_as_percent_of_their_mean_size": 23.1}, "RPBE against r²SCAN": {"on_each_member's_sign": {"agree": 3, "disagree": 0}, "on_each_pair's_order": {"agree": 2, "disagree": 0, "too_close_to_tell": 1}, "mean_difference": 0.03, "mean_absolute_difference_as_percent_of_the_mean_size": 8.5, "mean_absolute_difference_in_changes_between_members_as_percent_of_their_mean_size": 46.2}}}, {"quantity": "activation energy in the easiest direction less the perfect crystal's, in eV", "methods_and_checks": ["r²SCAN forms and saddles in the DFT code, from a learned potential's search, with the other methods as single points on those structures, scaled to their own lattices. They're at 0 K, with one defect in a small periodic cell. Each activation energy counts from the lowest state in its own cell, so a boundary that binds the mover can have a higher one than the crystal and still carry more. H, B, C, N and O were made to travel only as interstitials. This sort missed its lab check, of activation energies in metals. Differences between guests in one metal were off by 0.41 eV, or 148% of their measured size. Differences between metals' self-diffusion were off by 0.50 eV, or 54% of their measured size. Most guests' measurements are of the triple product, which includes segregation, and were compared with the route's top over the guest in the perfect crystal. The median of three of our higher-energy boundaries stood for a polycrystal. Each was taken in its easiest direction, though a real polycrystal needs the harder ones too."], "members": [{"member": "Cu (fcc)", "r²SCAN": -0.24, "PBEsol": -0.25, "RPBE": -0.22}, {"member": "Rh (fcc)", "r²SCAN": -0.85, "PBEsol": -0.95, "RPBE": -0.79}, {"member": "Ir (fcc)", "r²SCAN": -0.95, "PBEsol": -1.11, "RPBE": -0.82}], "agreement": {"margin": 0.05, "all methods": {"on_each_member's_sign": {"agree": 3, "disagree": 0}, "on_each_pair's_order": {"agree": 2, "disagree": 0, "too_close_to_tell": 1}}, "PBEsol against r²SCAN": {"on_each_member's_sign": {"agree": 3, "disagree": 0}, "on_each_pair's_order": {"agree": 3, "disagree": 0}, "mean_difference": -0.09, "mean_absolute_difference_as_percent_of_the_mean_size": 13.2, "mean_absolute_difference_in_changes_between_members_as_percent_of_their_mean_size": 21.1}, "RPBE against r²SCAN": {"on_each_member's_sign": {"agree": 3, "disagree": 0}, "on_each_pair's_order": {"agree": 2, "disagree": 0, "too_close_to_tell": 1}, "mean_difference": 0.07, "mean_absolute_difference_as_percent_of_the_mean_size": 10.3, "mean_absolute_difference_in_changes_between_members_as_percent_of_their_mean_size": 15.5}}}, {"quantity": "activation energy of that mover's dilute flux in the easiest direction less the perfect crystal's, in eV (with the segregation energy counted)", "methods_and_checks": ["r²SCAN forms and saddles in the DFT code, from a learned potential's search, with the other methods as single points on those structures, scaled to their own lattices. They're at 0 K, with one defect in a small periodic cell. Each activation energy counts from the lowest state in its own cell, so a boundary that binds the mover can have a higher one than the crystal and still carry more. H, B, C, N and O were made to travel only as interstitials. This sort missed its lab check, of activation energies in metals. Differences between guests in one metal were off by 0.41 eV, or 148% of their measured size. Differences between metals' self-diffusion were off by 0.50 eV, or 54% of their measured size. Most guests' measurements are of the triple product, which includes segregation, and were compared with the route's top over the guest in the perfect crystal. The median of three of our higher-energy boundaries stood for a polycrystal. Each was taken in its easiest direction, though a real polycrystal needs the harder ones too."], "members": [{"member": "Cu (fcc)", "r²SCAN": -0.75, "PBEsol": -0.77, "RPBE": -0.64}, {"member": "Rh (fcc)", "r²SCAN": -1.34, "PBEsol": -1.46, "RPBE": -1.25}, {"member": "Ir (fcc)", "r²SCAN": -1.7, "PBEsol": -1.82, "RPBE": -1.6}], "agreement": {"margin": 0.05, "all methods": {"on_each_member's_sign": {"agree": 3, "disagree": 0}, "on_each_pair's_order": {"agree": 3, "disagree": 0}}, "PBEsol against r²SCAN": {"on_each_member's_sign": {"agree": 3, "disagree": 0}, "on_each_pair's_order": {"agree": 3, "disagree": 0}, "mean_difference": -0.0867, "mean_absolute_difference_as_percent_of_the_mean_size": 6.9, "mean_absolute_difference_in_changes_between_members_as_percent_of_their_mean_size": 10.5}, "RPBE against r²SCAN": {"on_each_member's_sign": {"agree": 3, "disagree": 0}, "on_each_pair's_order": {"agree": 3, "disagree": 0}, "mean_difference": 0.1, "mean_absolute_difference_as_percent_of_the_mean_size": 7.9, "mean_absolute_difference_in_changes_between_members_as_percent_of_their_mean_size": 2.1}}}]}